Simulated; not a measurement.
{"formula": "Ra3TiS5", "space_group": "I4/mcm", "property": "Bader charges", "method": {"name": "r²SCAN+rVV10, with Bader's analysis of the density", "program": "our DFT code", "known_error": "In our tests on over 100 crystals, our DFT code's and VASP's mean charges of an element differed by 0.01 e in the median, and by about 0.3 e at most, in perchlorates, where our DFT code's match a calculation with all the electrons."}, "notes": ["Sites are numbered by element in the order of the structure's list, and are given only where an element's atoms differ by 0.05 e or more.", "A Bader charge is not an oxidation state: in a salt it's usually smaller, and in an alloy it also counts how the atoms share the space.", "Our own script averages the atoms' charges, and gives any maximum of the density on a bond between two like atoms of a non-metal or metalloid to those atoms.", "The values leave out spin–orbit coupling.", "The remaining notes are on the crystal's structure and ground state.", "Nearly all the compounds of Ra from which the hull is built are copies of like elements' compounds, so a missing competing phase is likelier than usual.", "The gap in r²SCAN+rVV10 is typically 20 to 30% too narrow, by our tests."], "structure": {"cell": {"a": 8.66, "c": 14.039}, "sites": [["Ra", "4a", 0, 0, 0.25], ["Ra", "8h", 0.1625, 0.6625, 0], ["Ti", "4b", 0, 0.5, 0.25], ["S", "4c", 0, 0, 0], ["S", "16l", 0.1463, 0.6463, 0.3458]], "relaxed_in": "r²SCAN+rVV10", "starting_structure": "a guess, made by putting other elements into another crystal's structure, with its cell estimated from like compounds, by learned potentials and a fit to DFT's volumes"}, "values": {"mean_charges_e": {"Ra": 1.53, "Ti": 1.77, "S": -1.27}, "charges_of_unlike_sites_e": {"Ra1": 1.58, "Ra2": 1.51, "S1": -1.43, "S2": -1.23}, "mean_basin_volumes_Å3": {"Ra": 30.3, "Ti": 9.9, "S": 32.5}}, "ground_state": {"method": "r²SCAN+rVV10", "program": "our DFT code", "energy_above_hull_meV_per_atom": 0, "magnetic_order": "none"}, "run_times": {"this_property": ["Our DFT code, r²SCAN+rVV10 single point with Bader charges (18 atoms, 75 k-points): 84 s on 4 vCPUs (Intel Xeon)."]}}